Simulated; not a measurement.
{"reaction": "Ta(CH3O)5 + H → Ta(CH3O)4(HCHO) + H2", "what": "Abstraction in the gas: H takes H from C.", "about": "One reaction of two uncharged molecules in the gas. The first is a precursor for atomic layer or chemical vapour deposition, a fragment of one or the product of its earlier exchanges, and the other a co-reactant, etchant, by-product or radical that it may meet. Such reactions run where doses overlap, and are only analogues of those on a surface. The reaction was listed by rule, so the same pair may react faster in another way, and its molecules may never have been made. Each is taken as a monomer, though some, such as BH3 and many of Al's, dimerise. Formulas show which atoms are joined, and no multiple bonds.", "method": {"program": "PySCF 2.15.1, in Gaussian basis sets with density fitting. Elements beyond Kr have scalar-relativistic core potentials, and lighter ones no relativity.", "search": "The learned potential OrbMol-v2 searched each molecule's shapes, conformers and spins. It sought the path from random guesses with the bonds half made, and by drawing the free molecules together, and followed each saddle down on both sides. Isomers of one complex are taken to interconvert freely.", "structures": "The lowest few forms of each molecule and the lowest path's saddles were relaxed in ωB97X-D3(BJ), in def2-TZVP with def2-SVP on C and H. So were that path's intermediates, and the reactants' complex and the deepest one where the potential binds them by over 34 kJ/mol, in one whole spin. That functional also gave the harmonic vibrations (by finite differences), the dipoles, the Mayer bond orders and the Hirshfeld charges, whose free atoms are spherical, spin-restricted Hartree–Fock ones.", "energies": "Single points on those structures in def2-TZVPD, with no counterpoise correction. ωB97M-V is the main method, and each molecule has the spin that is lowest in it. Open shells are unrestricted, and so is a singlet saddle, pair's complex or molecule with a partly filled d shell, where ωB97X-D3(BJ) finds that lower. Those states were tested for stability only in that functional, from which the others start. The d⁰ molecules of Cr, Ru and Os were tested too, unless a doubt says otherwise, but are taken as open shells only where all four functionals prefer that by 8 kJ/mol or more, since exact exchange favours it. Other singlet molecules are restricted and untested. r²SCAN has no exact exchange, and usually puts barriers too low. Spin–orbit coupling is left out, but for the levels of free O, OH and halogen atoms, which are from separate first-order PBE0 runs in our DFT code.", "thermal_terms": "Ideal gases at 1 bar, of rigid rotors with unscaled harmonic vibrations, each in one conformer. The entropy of modes under about 100 cm⁻¹ is damped by Grimme's formula. All the methods share these terms.", "rates": "Transition-state theory from the free reactants over each saddle, with Eckart's tunnelling. That is in series with their meeting, as hard spheres 5 Å across, and with the products' parting, by detailed balance with such a meeting (or for a single product, with its falling apart at kT/h). They're forward rates, in the limit of high pressure, with any complex in a steady state. An error of 10 kJ/mol changes one eightfold at 300 °C. The shared entropies' error can be tenfold too, and isn't in the spread."}, "known_errors": ["Against measurements on small molecules, ωB97M-V missed three of our five marks. Its reaction enthalpies are off by 7 kJ/mol on average (8%) in 27 cases with no transition metal, which passed, and by 20 (24%) in 14 with one, which missed. Its 16 rates of abstraction are off threefold on average, which passed. Its 12 other rates are off twentyfold, and their changes between like cases by 106%, which missed. The worst are its only two of transition metals: Ti(NMe2)4 with NH3 is ten million times too slow, for no known reason, and Fe(CO)4 with H2, which changes spin, 20,000 times too fast. Its 20 activation energies are off by 7 kJ/mol (42%), which missed. In that order CCSD(T), which lacks that Ti case, is off by 6%, 16%, elevenfold, eightfold and 21%. Four more cases have no calculated rate. Nearly all the rates are of silanes and germanes, and none is of Mo, W, Ru, Rh or Ir, nor of an exchange between centres, a silylation, an addition to an oxo or a transfer of O.", "In 47 random cases with a rate, most of them small, a separate search from other random starts gave one over ten times higher in 1 (2%), by 300,000 times, and over ten times lower in 2.", "DFT refines only the potential's lowest saddle for a stage, unless that fails. "], "molecules": {"Ta(CH3O)5": {"spin": "singlet", "reacting_bonds": ["C–H 1.10 Å, order 0.96"], "charges_e": ["Ta +0.87", "C -0.03"], "dipole_D": 1.15, "symmetry_number": 1}, "H": {"spin": "doublet", "dipole_D": 0.0, "symmetry_number": 1}, "Ta(CH3O)4(HCHO)": {"spin": "doublet", "charges_e": ["Ta +0.88"], "dipole_D": 0.64, "symmetry_number": 1}, "H2": {"spin": "singlet", "reacting_bonds": ["H–H 0.76 Å, order 1.00"], "dipole_D": 0.0, "symmetry_number": 2}}, "reaction_enthalpy_at_298_K_kJ_mol": {"ωB97M-V": -40.4, "PW6B95-D3(BJ)": -46.5, "PBE0-D3(BJ)": -39.8, "r²SCAN-D4": -59.0, "range": "19.2 kJ/mol, 41% of their mean size", "signs": "agree"}, "of_which_zero_point_kJ_mol": -11.7, "reaction_entropy_at_298_K_J_mol_K": 23.6, "ωB97M-V_reaction_free_energy_at_1_bar_kJ_mol": {"100 °C": -49.3, "200 °C": -51.9, "300 °C": -54.7, "400 °C": -57.5}, "paths": [{"whole_spin": "doublet", "tries": 224, "path": "The lowest found. A lower one may exist.", "stages": [{"saddle_between": "the reactants' complex and the products' complex, by descents on the potential, whose saddle is like this one", "imaginary_mode_cm-1": "1317i", "enthalpy_over_the_free_reactants_at_298_K_kJ_mol": {"ωB97M-V": 20.8, "PW6B95-D3(BJ)": 10.9, "PBE0-D3(BJ)": 6.8, "r²SCAN-D4": -9.6, "range": "30.4 kJ/mol, 253% of their mean size", "signs": "differ"}, "of_which_zero_point_kJ_mol": -6.1, "entropy_at_298_K_J_mol_K": -100.8, "parting": ["C–H 1.31 Å, order 0.55"], "forming": ["H–H 0.99 Å, order 0.43"], "charge_on_the_first_reactants_atoms_e": 0.05, "spin_on_them": 0.55, "structure_Å": "Ta 0.00 0.00 0.00; C -1.83 2.42 -0.02; H -1.15 2.99 0.63; H -2.73 1.96 0.82; H -2.42 3.05 -0.71; O -1.25 1.35 -0.65; C 2.66 -0.19 -1.53; H 2.08 -0.73 -2.30; H 3.10 0.71 -1.98; H 3.47 -0.84 -1.17; O 1.83 0.17 -0.45; C -0.34 1.03 2.97; H 0.47 1.40 3.62; H -0.67 0.04 3.33; H -1.20 1.73 3.04; O 0.11 0.94 1.65; C -0.92 -2.86 0.66; H -0.28 -3.59 1.18; H -1.96 -3.03 0.98; H -0.84 -3.04 -0.43; O -0.52 -1.55 0.99; C -1.38 -1.02 -2.64; H -2.05 -1.88 -2.44; H -2.00 -0.10 -2.69; H -0.90 -1.18 -3.62; O -0.41 -0.90 -1.64; H -3.35 1.51 1.44"}], "lowest_complexes_found": [{"what": "the reactants' complex", "enthalpy_over_the_free_reactants_at_298_K_kJ_mol": {"ωB97M-V": 0.5, "PW6B95-D3(BJ)": -0.8, "PBE0-D3(BJ)": -1.1, "r²SCAN-D4": -1.4, "range": "1.9 kJ/mol, of values near zero", "signs": "too near zero to tell"}, "entropy_at_298_K_J_mol_K": -60.5, "parting": ["C–H 1.10 Å, order 0.97"], "forming": ["H–H 3.49 Å, order 0.00"], "charge_on_the_first_reactants_atoms_e": -0.01, "spin_on_them": 0.02}]}], "rates": {"°C": [100, 200, 300, 400], "log10_rate_constant_cm3_per_molecule_and_s": {"ωB97M-V": [-14.1, -13.5, -13.0, -12.7], "PW6B95-D3(BJ)": [-12.8, -12.4, -12.1, -11.9], "PBE0-D3(BJ)": [-12.2, -12.0, -11.8, -11.6], "r²SCAN-D4": [-10.3, -10.4, -10.5, -10.5], "range": [3.8, 3.1, 2.5, 2.2]}, "ωB97M-V_log10_chance_per_collision": [-5.4, -4.9, -4.5, -4.2], "ωB97M-V_limited_at_300_°C_by": "a saddle", "ωB97M-V_tunnelling_factor_at_the_highest_saddle": [3.1, 2.0, 1.6, 1.4]}, "run_times": ["search over shapes, conformers and spins, with the learned potential OrbMol-v2, 2 runs (25 to 26 atoms): 161 to 218 s each on 16 vCPUs (AMD EPYC).", "ωB97X-D3(BJ) relaxations and vibrations, and single points in four functionals, in PySCF, 2 runs (25 to 26 atoms): 2,160 to 6,049 s each on 16 vCPUs (AMD EPYC).", "ωB97X-D3(BJ) relaxations and vibrations, and single points in four functionals, in PySCF, 2 runs (1 to 2 atoms): 3 to 8 s each on 4 vCPUs (AMD EPYC).", "search over shapes, conformers and spins, with the learned potential OrbMol-v2 (2 atoms): 12 s on 4 vCPUs (Intel Xeon).", "search for a reaction's path, with the learned potential OrbMol-v2, 2 runs (27 atoms): 831 to 1,502 s each on 16 vCPUs (AMD EPYC).", "ωB97X-D3(BJ) saddle search and vibrations, and single points in four functionals, in PySCF (27 atoms): 4,389 s on 16 vCPUs (Intel Xeon).", "ωB97X-D3(BJ) relaxation of a complex, its vibrations, and single points in four functionals, in PySCF (27 atoms): 4,092 s on 16 vCPUs (AMD EPYC)."]}